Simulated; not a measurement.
{"formula": "Ra3SrZn2W2O12", "space_group": "R3m", "property": "effective masses", "method": {"name": "r²SCAN without spin–orbit coupling or phonons, as the bare bands' conductivity masses, averaged over each edge's carriers at 300 K", "program": "The DFT code and BoltzTraP2 26.3.1", "known_error": "In our tests against HSE06 with spin–orbit coupling, r²SCAN's mean masses were 8% off for the electrons of 12 semiconductors and 13% off for the holes of nine, which were mostly too light."}, "notes": ["A carrier's mass is the harmonic mean over directions.", "The distance to the next band is the least at one k-point, among the states within 0.1 eV of the edge.", "Spin–orbit coupling on its heavy atoms can change the masses markedly.", "The calculated cell is nearly 2 copies of a smaller one. That folds the bands, so the next band can be the same one, brought from another wavevector.", "The remaining notes are on the crystal's structure and ground state.", "Nearly all the compounds of Ra from which the hull is built are copies of like elements' compounds, so a missing competing phase is likelier than usual.", "In a wide-gap oxide of Ti, V, Nb, Ta, Mo or W, the gap in r²SCAN is typically 0 to 15% below the measured edge of absorption, by our tests."], "structure": {"cell": {"a": 5.784, "c": 28.283}, "sites": [["Ra", "3a", 0, 0, 0], ["Ra", "3a", 0, 0, 0.2499], ["Ra", "3a", 0, 0, 0.4997], ["Sr", "3a", 0, 0, 0.7496], ["Zn", "3a", 0, 0, 0.3754], ["Zn", "3a", 0, 0, 0.8739], ["W", "3a", 0, 0, 0.1236], ["W", "3a", 0, 0, 0.6263], ["O", "9b", 0.1571, 0.8429, 0.5864], ["O", "9b", 0.1578, 0.8422, 0.0849], ["O", "9b", 0.174, 0.826, 0.8293], ["O", "9b", 0.1775, 0.8225, 0.333]], "relaxed_in": "r²SCAN", "starting_structure": "a guess, made by putting other elements into another crystal's structure, with its cell estimated from like compounds, by learned potentials and a fit to DFT's volumes"}, "values": {"electron_mass_mₑ": 1.6, "electron_masses_by_direction_mₑ": {"in the ab plane": 1.6, "along c": 1.6}, "electron_density_of_states_mass_mₑ": 3.5, "effective_density_of_conduction_states_at_300_K_per_cm3": 1.7e+20, "distance_to_the_next_conduction_band_eV": 0.22, "hole_mass_mₑ": 1.3, "hole_masses_by_direction_mₑ": {"in the ab plane": 1.3, "along c": 1.4}, "hole_density_of_states_mass_mₑ": 8.1, "effective_density_of_valence_states_at_300_K_per_cm3": 5.8e+20, "distance_to_the_next_valence_band_eV": 0.0}, "ground_state": {"method": "r²SCAN", "program": "dft", "energy_above_hull_meV_per_atom": 31, "magnetic_order": "none"}, "run_times": {"this_property": ["r²SCAN single point with band energies, 2 runs (20 atoms, 32 k-points): 34 s (bands at 1 k-point) and 77 s (bands at 28 k-points) on 4 vCPUs (Intel Xeon).", "r²SCAN single point with band energies, 5 runs (20 atoms, 32 k-points): from 37 s (bands at 131 k-points) to 2.5 min (bands at 257 k-points) on 16 vCPUs (Intel Xeon), summing to 8.4 min.", "BoltzTraP2, band interpolation and Boltzmann transport (20 atoms, 15 bands, 556 irreducible k-points): 30 s on 4 vCPUs (AMD EPYC).", "Together these used 2.4 vCPU-hours."]}}